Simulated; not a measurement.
{"formula": "BaCaZnSb2", "space_group": "Cmc2_1", "property": "Raman spectrum", "method": {"name": "harmonic modes at Γ, from force constants by displacements in r²SCAN+rVV10, and Born charges and Raman tensors by perturbation theory in r²SCAN, with Placzek's formula for a powder's areas at 532 nm and 300 K, off resonance", "program": "The DFT code, with our own scripts for the modes, their symmetries and their areas", "known_error": "In our tests on 40 insulators, half of 110 measured Raman lines were met within 1.4%, and nine in ten within 7%."}, "notes": ["Strongest means of largest area. Widths aren't calculated, and a narrow line may stand taller.", "Only a few kinds of bond are examined in naming a mode's motion, so it may also stretch others.", "Polar modes are given at their transverse frequencies, with only the Raman area that is scattered within about 15 cm⁻¹ of those. Their longitudinal and oblique waves scatter at other frequencies, and are left out of the lines, the total and the shares.", "Stability away from Γ wasn't calculated.", "The values leave out spin–orbit coupling.", "The remaining notes are on the crystal's structure and ground state.", "With spin–orbit coupling a gap in r²SCAN+rVV10 is usually too narrow, so it needn't be nearer the real one than the gap without."], "caution": "Some of these results are doubtful; see the notes after them.", "structure": {"cell": {"a": 4.639, "b": 18.239, "c": 7.35}, "sites": [["Ba", "4a", 0, 0.2018, 0], ["Ca", "4a", 0, 0.0165, 0.2797], ["Zn", "4a", 0, 0.4121, 0.1242], ["Sb", "4a", 0, 0.1572, 0.5261], ["Sb", "4a", 0, 0.4409, 0.5009]], "relaxed_in": "r²SCAN+rVV10", "starting_structure": "a guess, made by putting other elements into another crystal's structure, and relaxing or resizing it with learned potentials"}, "values": {"lines_allowed_by_symmetry": 27, "strongest_line_cm-1": null, "strongest_line_percent_of_area": null, "strongest_line_efficiency_1e-9_per_cm_per_sr": null, "total_efficiency_1e-9_per_cm_per_sr": null, "lines": [{"frequency_cm-1": 52, "symmetry": "A1", "area_percent_of_strongest": null, "kinetic_energy_and_motion": "Ba 63%, Sb 17%, Zn 16%"}, {"frequency_cm-1": 56, "symmetry": "A2", "area_percent_of_strongest": null, "kinetic_energy_and_motion": "Ba 49%, Sb 38%"}, {"frequency_cm-1": 59, "symmetry": "A1", "area_percent_of_strongest": null, "kinetic_energy_and_motion": "Sb 46%, Ba 34%, Zn 19%"}, {"frequency_cm-1": 62, "symmetry": "B2", "area_percent_of_strongest": null, "kinetic_energy_and_motion": "Sb 52%, Ba 38%"}, {"frequency_cm-1": 79, "symmetry": "B1", "area_percent_of_strongest": null, "kinetic_energy_and_motion": "Ba 64%, Sb 20%"}, {"frequency_cm-1": 81, "symmetry": "A1", "area_percent_of_strongest": null, "kinetic_energy_and_motion": "Sb 70%, Ca 16%"}, {"frequency_cm-1": 81, "symmetry": "B2", "area_percent_of_strongest": null, "kinetic_energy_and_motion": "Ba 46%, Zn 33%, Sb 21%"}, {"frequency_cm-1": 81, "symmetry": "A2", "area_percent_of_strongest": null, "kinetic_energy_and_motion": "Ba 40%, Sb 35%, Zn 24%"}, {"frequency_cm-1": 87, "symmetry": "B1", "area_percent_of_strongest": null, "kinetic_energy_and_motion": "Sb 72%, Zn 18%"}, {"frequency_cm-1": 95, "symmetry": "A1", "area_percent_of_strongest": null, "kinetic_energy_and_motion": "Zn 49%, Ba 23%, Sb 19%; stretches Zn–Sb"}, {"frequency_cm-1": 97, "symmetry": "B2", "area_percent_of_strongest": null, "kinetic_energy_and_motion": "Zn 38%, Sb 34%, Ba 24%"}, {"frequency_cm-1": 106, "symmetry": "A1", "area_percent_of_strongest": null, "kinetic_energy_and_motion": "Sb 55%, Ba 32%"}, {"frequency_cm-1": 109, "symmetry": "B2", "area_percent_of_strongest": null, "kinetic_energy_and_motion": "Ba 56%, Sb 37%"}, {"frequency_cm-1": 117, "symmetry": "A2", "area_percent_of_strongest": null, "kinetic_energy_and_motion": "Sb 89%"}, {"frequency_cm-1": 121, "symmetry": "B2", "area_percent_of_strongest": null, "kinetic_energy_and_motion": "Sb 86%"}, {"frequency_cm-1": 127, "symmetry": "A1", "area_percent_of_strongest": null, "kinetic_energy_and_motion": "Sb 77%; stretches Zn–Sb"}, {"frequency_cm-1": 129, "symmetry": "B2", "area_percent_of_strongest": null, "kinetic_energy_and_motion": "Sb 82%, Zn 16%"}, {"frequency_cm-1": 134, "symmetry": "A1", "area_percent_of_strongest": null, "kinetic_energy_and_motion": "Zn 45%, Ca 30%, Sb 23%; stretches Zn–Sb"}, {"frequency_cm-1": 152, "symmetry": "A2", "area_percent_of_strongest": null, "kinetic_energy_and_motion": "Zn 42%, Sb 31%, Ca 26%; stretches Zn–Sb"}, {"frequency_cm-1": 152, "symmetry": "B2", "area_percent_of_strongest": null, "kinetic_energy_and_motion": "Zn 74%, Sb 24%; stretches Zn–Sb"}, {"frequency_cm-1": 156, "symmetry": "B1", "area_percent_of_strongest": null, "kinetic_energy_and_motion": "Zn 57%, Sb 39%; stretches Zn–Sb"}, {"frequency_cm-1": 172, "symmetry": "A1", "area_percent_of_strongest": null, "kinetic_energy_and_motion": "Ca 51%, Zn 25%, Sb 23%"}, {"frequency_cm-1": 178, "symmetry": "A2", "area_percent_of_strongest": null, "kinetic_energy_and_motion": "Ca 73%, Zn 21%"}, {"frequency_cm-1": 179, "symmetry": "B2", "area_percent_of_strongest": null, "kinetic_energy_and_motion": "Ca 85%"}, {"frequency_cm-1": 182, "symmetry": "A1", "area_percent_of_strongest": null, "kinetic_energy_and_motion": "Ca 73%, Sb 19%"}, {"frequency_cm-1": 197, "symmetry": "B1", "area_percent_of_strongest": null, "kinetic_energy_and_motion": "Ca 74%, Sb 20%"}, {"frequency_cm-1": 232, "symmetry": "B2", "area_percent_of_strongest": null, "kinetic_energy_and_motion": "Ca 95%"}], "optical_modes_by_where_symmetry_allows_them": {"Raman": "5A2", "Raman and infrared": "9A1 + 4B1 + 9B2"}, "mean_electronic_permittivity": 11.1}, "ground_state": {"method": "r²SCAN+rVV10", "program": "dft", "energy_above_hull_meV_per_atom": 0, "magnetic_order": "none"}, "notes_on_the_results": {"notes": ["In r²SCAN+rVV10 the least direct gap is only 0.55 eV, under our limit of 0.7 eV, below which a response of third order depends strongly on the gap, and may not be converged. So the lines' areas are unsettled, and nothing that rests on them counts as a value.", "By the unsettled areas, the line of largest area, at 134 cm⁻¹ and of symmetry A1, has an efficiency of 3461 × 10⁻⁹ per cm and steradian, and 16% of the area of all the transverse lines. Together, they have 21090 × 10⁻⁹ per cm and steradian.", "The line at 81 cm⁻¹ is 79% as strong as the strongest, so the calculation's error could make them change places.", "In the vibration at 134 cm⁻¹, with the largest move of an atom taken as 0.1 Å, the first-order changes of length include −0.06 to +0.07 Å for Zn–Sb (2.74 to 2.83 Å long), −0.12 to +0.13 Å for Ca–Sb (3.14 to 3.67 Å long, and changing most at 3.14) and −0.06 to +0.06 Å for Ba–Sb (3.47 to 3.95 Å long, and changing most at 3.95).", "For the three strongest lines by the unsettled areas, the sites with at least 15% of the kinetic energy are: Zn (45%), Ca (30%) and Sb1 (21%) in the A1 line at 134 cm⁻¹; Sb1 (53%), Sb2 (17%) and Ca (16%) in the A1 line at 81 cm⁻¹; Ca (73%) and Sb2 (15%) in the A1 line at 182 cm⁻¹. An element's sites are numbered in the structure's order.", "With a least direct gap of only 0.55 eV in r²SCAN+rVV10, the Raman strengths are rough, and in our test a gap of 1.2 eV gave ZnO the wrong strongest line. They grow fast as a gap narrows, so any error in the gap shows in them, and a laser of 2.33 eV that is near the real gap, or above it, gives other strengths, by resonance.", "The remaining notes are on the crystal's structure and ground state.", "In r²SCAN+rVV10, a gap as narrow as this crystal's is often half the real one, or less."]}, "run_times": {"this_property": ["r²SCAN+rVV10 finite-difference Γ-point phonons with their ground state (10 atoms, 120 k-points): 82 s on 16 vCPUs (AMD EPYC).", "r²SCAN DFPT permittivity and Born charges with their ground state (10 atoms, 120 k-points, further k-points of its own for the field's response): 79 s on 16 vCPUs (AMD EPYC).", "r²SCAN DFPT Raman tensors and χ⁽²⁾ with their ground state (10 atoms, 75 k-points, 486-point k-mesh for the density and further k-points of its own for the field's response): 20 min on 16 vCPUs (Intel Xeon).", "Together these used 6.1 vCPU-hours."]}}